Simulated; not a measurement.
{"film": "amorphous In–Ga–Zn oxide (In:Ga:Zn = 1:1:4)", "defect": "an added O₂ molecule", "series": "O₂ molecules in amorphous In–Ga–Zn oxide (In:Ga:Zn = 1:1:4), from site to site", "method": "Plane-wave PAW DFT in our DFT code, at the one k-point (¼, ¼, ¼) and at the film's own fixed lattice. r²SCAN found the structures, with the middle of a smooth cutoff at 330 eV in the searches and then at 540 eV. HSE06, DD-PBE0 and HISS are single points at those structures, at 510 eV. DD-PBE0 has 1/ε∞ = 0.272 of exact exchange, by the film's calculated ε∞, and HISS is a double range-separated hybrid. An even number of electrons was relaxed without spin, and then tested for a lower magnetic state in r²SCAN, but not in the hybrids. \"HSE06, relaxed\" is no single point, but has each structure converged again in HSE06. At each charge DFT relaxed starting structures about the site. Where a first round of those gave a form of the wanted sort, with an even number of electrons, a learned potential proposed more. The lowest form of that sort was taken, which needn't be the lowest in the cell. Where hops were searched, it then settled, step by step, into any lower minimum that it reaches with its charge kept, either over less than 0.2 eV or, if that minimum is no hop away, by a way no higher than its lowest hop. The film wasn't annealed about it. The two added O stay bonded: as a molecule at 0, a superoxide at −1 and a peroxide at −2. Unlike other even forms, the molecule was relaxed with spin, as a triplet, and has to keep at least 1.4 of its spin of 2 on its own atoms. Two separate added O may lie lower, and so may the charge −4, as two oxide ions. The first starts lay within about 3.5 Å of the chosen O, and were followed wherever they relaxed to. No dispersion correction was added, which would lower a molecule's energy in the film. Its turning and rattling are treated as harmonic vibrations, which is crude in a wide void. A hop moves the defect by over 1.5 Å, or changes which anions are bonded to each other. It keeps its charge all the way, and in r²SCAN has a barrier back of at least 0.15 eV. Ways on which the charge leaves for a band weren't aimed at, and don't count. A hop may only cross the void that it's in, and leaving that can take several times as much, so the lowest doesn't show how mobile it is. It starts beside its cell's widest void, so the barriers to leaving that are probably higher than those between narrower places. Only the triplet's moves to other voids were aimed at, and at most sites only to those in which the molecule has at least 1.6 of its spin. That shuts out narrow voids, and any where it shares its spin with the film's O. A way counts if it keeps 1.4 at every minimum, though it may have less at a saddle. Splitting, or bonding to the film's O as a singlet, may be easier. A hop's barrier is r²SCAN's highest saddle over the start, with no zero-point energy or correction for images. Where it has several, those within 0.1 eV of that one were tested too, and some lower ones, as where its prefactor is large. Its rate adds the waiting time over any of them that lengthens the wait by a quarter or more in some method. An untested one may still be the slowest. A rate is along that one way, and counts no time in any minimum but the start. A hop's end may fall further. A single hop may be undone, so these aren't the activation energies of diffusion. Climbing-image nudged elastic bands (NEBs) ran towards the likeliest neighbouring minima. A saddle was sought at each hump, and any that converged was relaxed down both sides, until saddles, or NEBs with no hump, joined the two ends, or a few rounds had run. The lowest hops found are given, with each sort of end in turn. Rates are from harmonic transition-state theory with quantum modes and no thermal expansion, times Skodje and Truhlar's tunnelling factor for a parabolic barrier. A prefactor is one saddle's rate divided by exp(−barrier/kT), so it includes the zero-point energy, which the barrier leaves out. Every method's rate has r²SCAN's prefactor, in which any other mode within 15 cm⁻¹ of zero counts as 15. The modes are the whole cell's, at the lower cutoff. Structures and charges are r²SCAN's. A way that was still unjoined after a few rounds of NEBs was dropped, unless those put it under every joined hop, in which case more were run. In, Ga and Zn count as bonded to O, F or N within 2.65, 2.35 and 2.5 Å, and to Cl within 0.35 more. Two anions are bonded within 2.1 Å, or 2.3 with Cl. A metal's count of O leaves out an added O₂. Its bond to O is broken or made if it passes that length by 0.15 Å on both sides.", "film's_making": "The film is modelled by 6 cubic, periodic and stoichiometric cells of 156 atoms, with no surface and no hydrogen of their own. A learned potential cooled each from a melt, at 10 K/ps from 1,900 to 700 K, at no pressure. 2 more of this film's cells were dropped for beginning to crystallise. r²SCAN relaxed the cells to zero pressure, though a cube keeps a shear stress of about 1 GPa, and aged them: it put a vacancy (neutral, and +2) or a proton at each O, or a hydride beside each metal atom, relaxed, undid that and relaxed again, and kept any form that was over 0.04 eV lower with no O–O or metal–metal bond. A wider search can still find lower ones. A sputtered or ALD film isn't made so, and its structure may differ.", "known_errors": "At 14 sites of seven such defects in two compositions, r²SCAN's search was repeated with about twice the starts and paths. Two, of F and Cl in an O's place, found lower starts and hadn't ended. Of the others' 14 lowest barriers, eight stayed within 0.05 eV, and six fell, by 3 to 23%, so a lower hop is often missed. Converged again in cells four times as large, in r²SCAN at the lower cutoff, 13 barriers moved by 0.06 eV (root mean square; 4% of their mean), and one of them by about 20%. Another, which moves 26 atoms, didn't converge there. At the same structures, 94 r²SCAN barriers, none of them O₂'s, differed in VASP by 0.05 eV (root mean square; 4% of their mean), and the oxide ion's by 9%. Against the RPA at the same structures, 131 barriers of F, Cl, N₂ and the oxide ion differed by 8% in r²SCAN, 4% in HSE06, 5% in DD-PBE0 and 14% in HISS (root mean squares, over their mean of 1.3 eV). These defects' prefactors weren't tested, and nor was the harmonic approximation.", "lab_check": "We know of no measured barrier or rate that is surely this defect's, so these values are unchecked.", "cell": {"atoms": "In12 Ga12 Zn48 O84", "side_Å": 12.49, "film's_density_g/cm³": 5.7}, "site": "cell 1, site 92, an O that was chosen beside its cell's widest void", "charges": [{"charge": "0", "start": {"it_is": "a triplet O₂ molecule", "bonds": ["O–O at 1.228 Å"], "its_anions": [{"atom": "O", "its_metals_(and_how_many_O_each_has)": "Zn at 2.41 Å (4 O)", "Bader_charge_e": -0.09, "spin": 0.88}, {"atom": "O", "its_metals_(and_how_many_O_each_has)": "Zn at 2.22 Å (4 O)", "Bader_charge_e": -0.14, "spin": 0.8}]}, "other_charges'_lowest_forms,_with_electrons_at_the_conduction_edge": {"−1": {"away_Å": 0.9, "over_this_start,_with_that_move_but_no_barrier_eV": {"r²SCAN": -0.52, "HSE06": -0.95, "DD-PBE0": -1.36, "HISS": -1.5, "HSE06, relaxed": -0.91}}, "−2": {"away_Å": 1.3, "over_this_start,_with_that_move_but_no_barrier_eV": {"r²SCAN": -0.31, "HSE06": -0.88, "DD-PBE0": -1.67, "HISS": -1.79, "HSE06, relaxed": -0.87}}}, "search": "12 relaxations at neighbouring places, 4 NEBs and 3 saddles, some of which may be the same", "hops": "None with a converged saddle, and its charge and spin kept all the way, was found within about 3.5 eV, which doesn't show that there is none.", "notes": ["In r²SCAN, HSE06, DD-PBE0, HISS and relaxed HSE06, another charge's lowest form lies under this one, so it may sooner change its charge in a film that has free electrons. Doing so in place may take more."]}], "note_on_the_runs": "A run of rough relaxations has up to four, with the time of all and the steps of the longest.", "run_times": ["rough r²SCAN relaxations of a search, in our DFT code, 3 runs (158 atoms): 766 to 2,479 s each on 8 vCPUs (AMD EPYC, Intel Xeon).", "rough r²SCAN bands, with their saddles and descents, in our DFT code, 4 runs (158 atoms): 1,723 to 5,359 s each on 8 vCPUs (AMD EPYC)."]}